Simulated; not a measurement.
{"title": "Diffusion of Ta through hexagonal VN, as an interstitial", "series": ["Guests in hexagonal VN, between the sites", "Ta in conducting nitrides, between the sites"], "method": "Plane-wave PAW DFT in our DFT code, in a neutral periodic cell of the ideal crystal, of fixed size, at 0 K, with no zero-point energy or spin–orbit coupling. The learned potentials PET-MAD-S 1.6 and PET-OMat-S 1.0 proposed starting structures, and give none of the values. r²SCAN relaxed them with quicker settings: a 2×2×2 k-mesh, a smearing of 0.2 eV, coarser grids, larger cores for a host's late metals, and plane waves that fade out around 390 eV. r²SCAN's energies are single points at those structures, on a 6×6×6 mesh (interpolated from a coarser one) with that cutoff at 510 eV and a search for lower electronic and magnetic states, and are extrapolated from a smearing of 0.1 eV to none. PBEsol, RPBE and optB86b-vdW gave single points on the coarse mesh, with spin only where r²SCAN has moments and with those structures stretched to each one's own lattice, and take r²SCAN's correction for the mesh. Tantalum has 13 valence electrons.", "search": "As the barrier was high, each potential led a search of its own. In the one that is kept, the potential found 34 forms and tried 225 paths between them. Over both, r²SCAN made 59 relaxations, screened the saddles that could matter by single points, and made 45 climbing-image elastic bands, from bent starts. No saddle's vibrations were calculated. The search lets the guest push out a host atom that stays near, but adds no other defect to the ideal crystal. This is diffusion through the perfect lattice, while in a real film grain boundaries are often much faster.", "definitions": "The migration barrier is the highest saddle of the lowest path found on which the guest can travel without end, over the defect's lowest form. The highest saddle over the guest's own element is the solution energy plus the barrier. The guest comes from body-centred cubic Ta. A relaxation volume is by how much the defect would swell the crystal at a fixed shape (which the bulk modulus also assumes), and directions are on the conventional cell's three axes.", "known_errors": "Interstitials' barriers in compounds haven't been checked against measurements. In tests, a final mesh 1.6 times as dense moved 9 barriers by 0.01 eV on average (0.4% of their size, and 0.03 eV at most), and 21 vacancies' formation energies by 0.03 eV on average (1.4% of their size, and 0.13 eV at most). Cells of twice the size moved 14 barriers by 0.09 eV on average (3.0% of their size, and 0.39 eV at most), and 12 vacancies' formation energies by 0.07 eV on average (2.3% of their size, and 0.29 eV at most). VASP in our DFT code's place moved 7 barriers by 0.01 eV on average (0.3% of their size, and 0.02 eV at most), and 4 vacancies' formation energies by 0.01 eV on average (0.3% of their size, and 0.02 eV at most). The search can miss a lower path or form. Of 53 routes that a test searched again, twice as hard and with other potentials, 4 ended with a saddle or a resting form over 0.1 eV lower, and 2 with one that much higher, by up to 23% of the barrier. ", "doubts": ["Some of these results are doubtful; see the notes after them."], "host": {"name": "hexagonal VN", "structure": "WC type", "space_group": "P-6m2 (187)", "r²SCAN lattice constants, Å": [2.728, 2.728, 2.633], "r²SCAN bulk modulus, GPa": 359, "supercell": "128 sites, at least 10.53 Å from their images", "formation energy, eV per atom": {"r²SCAN": -1.35, "PBEsol": -1.38, "RPBE": -0.97, "optB86b-vdW": -1.37}, "r²SCAN mean Bader charges, e": {"V": 1.49, "N": -1.49}, "r²SCAN chemical potentials, in eV from the pure elements'": {"V-rich": {"V": 0.0, "N": -2.71}, "N-rich": {"V": -2.71, "N": 0.0}}}, "values": {"migration barrier, eV": {"r²SCAN": 3.45, "PBEsol": 3.54, "RPBE": 3.35, "optB86b-vdW": 3.43}, "solution energy, eV": {"r²SCAN": 9.73, "PBEsol": 9.83, "RPBE": 9.15, "optB86b-vdW": 9.49}, "highest saddle over the guest's own element, eV": {"r²SCAN": 13.19, "PBEsol": 13.37, "RPBE": 12.51, "optB86b-vdW": 12.93}, "directions": "That barrier is for travel within the (0 0 1) plane or any equivalent. No way in all three dimensions was established.", "agreement": "r²SCAN, PBEsol, RPBE and optB86b-vdW put the migration barrier from 3.35 to 3.54 eV, a spread of 6% of r²SCAN's value."}, "rates": {"about": "Each is log₁₀ of a rate in s⁻¹, as ν exp(−E/kT) with that functional's energy. ν is 4.7 THz, the frequency in a sine-shaped well of the limiting hop's r²SCAN height, length and mass. That leaves out the entropy and the number of equivalent hops, which can add two or more decades, and an error of 0.1 eV is 0.75 decades at 400 °C.", "one interstitial's passages over the highest saddle": {"100 °C": {"r²SCAN": -34.0, "PBEsol": -35.2, "RPBE": -32.6, "optB86b-vdW": -33.7}, "400 °C": {"r²SCAN": -13.2, "PBEsol": -13.8, "RPBE": -12.4, "optB86b-vdW": -13.0}, "800 °C": {"r²SCAN": -3.5, "PBEsol": -4.0, "RPBE": -3.1, "optB86b-vdW": -3.5}}}, "the lowest form, in r²SCAN": {"form": "The guest is on a site of V, 0.06 Å from its centre. An atom of V (2.9 Å from the guest) lies off the sites, 1.67 Å from an atom of N.", "guest's nearest atoms' distances, Å": {"N": [2.08, 2.1, 2.11, 2.11, 2.13, 2.13], "V": [2.68]}, "guest's Bader charge, e": 1.95, "guest's Bader volume, Å³": 10.4, "guest's moment, μB": 0.0, "relaxation volume, Å³": 24.5, "atoms around the guest (x y z from it, Å)": "N 0.00 1.15 1.74; N 0.00 1.61 -1.35; N 1.38 -0.83 -1.36; N -1.38 -0.83 -1.36; N 1.41 -0.89 1.32; N -1.41 -0.89 1.32; V 0.00 -0.03 -2.68; V 2.77 -0.05 -0.03; V -2.77 -0.05 -0.03; V 0.00 -0.24 2.76; V 1.37 -2.42 -0.03; V -1.37 -2.42 -0.03; V 0.00 2.67 1.05; V -1.69 2.43 -0.20; V 1.69 2.43 -0.20; N 2.78 1.53 1.29; N -2.78 1.53 1.29; N 0.00 -3.20 1.29; N 0.00 -3.19 -1.36; N 2.81 1.48 -1.43; N -2.81 1.48 -1.43"}, "the highest saddle, in r²SCAN": {"on a hop in which": "an atom of V moves 2.51 Å and the guest moves 1.36 Å", "guest's nearest atoms' distances, Å": {"N": [1.91, 1.97, 2.18, 2.25, 2.47], "V": [2.2, 2.23, 2.4]}, "guest's Bader charge, e": 1.59, "guest's Bader volume, Å³": 10.2, "guest's moment, μB": 0.0, "relaxation volume, Å³": 26.0, "atoms around the guest (x y z from it, Å)": "N -1.17 0.35 1.47; N -1.15 0.27 -1.58; N 1.78 0.27 1.23; V 1.07 1.88 -0.34; V -1.19 -1.87 -0.14; N 1.74 0.23 -1.41; V 1.89 -1.47 -0.09; N 0.38 -2.11 1.23; N 0.37 -2.14 -1.43; V -2.43 1.06 -0.08; V 0.38 1.08 2.55; V 0.33 1.03 -2.76; N 0.40 2.71 1.28; V -1.02 -1.32 2.56; N 0.19 2.71 -1.66; V -1.03 -1.34 -2.74; V 1.74 -1.32 2.54; V 3.24 1.03 -0.06; N -2.42 -2.13 1.31; V 1.73 -1.34 -2.73"}, "path": {"about": "Energies here are r²SCAN's with the quicker settings, over form A, which is the lowest with the final ones. These hops can be repeated without end, and each round advances the guest by 2.73 Å along [1 1 0] on average.", "forms": {"A": {"energy, eV": 0.0, "form": "The guest is on a site of V, 0.06 Å from its centre. An atom of V (2.9 Å from the guest) lies off the sites, 1.67 Å from an atom of N."}, "B": {"energy, eV": 0.26, "form": "The guest is on a site of V, 0.02 Å from its centre. Empty or shared site: V (2.7 Å from the guest). An atom of V (2.8 Å from the guest) lies off the sites, 1.88 Å from an atom of N. An atom of V (3.4 Å from the guest) lies off the sites, 1.75 Å from an atom of N."}, "C": {"energy, eV": 0.26, "form": "The guest is on a site of V, 0.01 Å from its centre. An atom of V (4.0 Å from the guest) lies off the sites, 1.67 Å from an atom of N."}, "D": {"energy, eV": 0.35, "form": "The guest is on a site of V, 0.02 Å from its centre. An atom of V (4.4 Å from the guest) lies off the sites, 1.67 Å from an atom of N."}, "E": {"energy, eV": 0.35, "form": "The guest is on a site of V, 0.01 Å from its centre. An atom of V (4.0 Å from the guest) lies off the sites, 1.67 Å from an atom of N."}, "F": {"energy, eV": 0.41, "form": "The guest is on a site of V, 0.03 Å from its centre. Empty or shared site: V (2.6 Å from the guest). An atom of V (2.8 Å from the guest) lies off the sites, 1.76 Å from an atom of V. An atom of V (2.8 Å from the guest) lies off the sites, 1.76 Å from an atom of V."}, "G": {"energy, eV": 3.37, "form": "The guest lies off the sites, 1.37 Å from the nearest. Empty or shared sites: V (1.4 Å from the guest), V (1.4 Å from the guest). An atom of V (2.2 Å from the guest) lies off the sites, 1.83 Å from an atom of N. An atom of V (2.2 Å from the guest) lies off the sites, 1.83 Å from an atom of N."}}, "hops": [{"from": "A", "to": "B", "in which": "an atom of V moves 1.05 Å", "top, eV": 0.43}, {"from": "B", "to": "C", "in which": "an atom of V moves 0.93 Å", "top, eV": 0.35}, {"from": "C", "to": "D", "in which": "an atom of V moves 0.89 Å", "top, eV": 0.72}, {"from": "D", "to": "E", "in which": "an atom of V moves 1.41 Å and an atom of V moves 1.4 Å", "top, eV": 0.69}, {"from": "E", "to": "F", "in which": "an atom of V moves 1.17 Å", "top, eV": 0.44}, {"from": "F", "to": "G", "in which": "an atom of V moves 2.51 Å and the guest moves 1.36 Å", "top, eV": 3.39}, {"from": "G", "to": "F", "in which": "an atom of V moves 2.51 Å and the guest moves 1.36 Å", "top, eV": 3.39}, {"from": "F", "to": "E", "in which": "an atom of V moves 1.17 Å", "top, eV": 0.44}, {"from": "E", "to": "D", "in which": "an atom of V moves 1.41 Å and an atom of V moves 1.4 Å", "top, eV": 0.69}, {"from": "D", "to": "C", "in which": "an atom of V moves 0.89 Å", "top, eV": 0.72}, {"from": "C", "to": "B", "in which": "an atom of V moves 0.93 Å", "top, eV": 0.35}, {"from": "B", "to": "A", "in which": "an atom of V moves 1.05 Å", "top, eV": 0.43}]}, "notes_on_the_results": {"doubts": ["The search stopped with hops still untried that might give a lower path."]}, "run_times": ["r²SCAN relaxation of the perfect supercell, in our DFT code (128 atoms): 50 s on 16 vCPUs (AMD EPYC).", "r²SCAN single points at the full cutoff, on the fine mesh with a search for lower electronic states, and on the coarse mesh, in our DFT code (128 atoms): 379 s on 32 vCPUs (AMD EPYC).", "single points in PBEsol, RPBE, optB86b-vdW, in our DFT code (128 atoms): 97 s on 8 vCPUs (AMD EPYC).", "relaxations of a reference crystal or molecule in each functional, in our DFT code, 8 runs (1 to 2 atoms): 5 to 26 s each on 8 vCPUs (AMD EPYC).", "a search for forms and paths with the learned potential PET-OMat-S 1.0, which only proposes structures (129 atoms): 10,524 s on 8 vCPUs (AMD EPYC).", "a stretch of the search for the lowest path, which is many r²SCAN relaxations and elastic bands, in our DFT code, 3 runs (129 atoms): 351 to 2,747 s each on one H100.", "a search for forms and paths with the learned potential PET-MAD-S 1.6, which only proposes structures (129 atoms): 10,682 s on 8 vCPUs (Intel Xeon).", "r²SCAN single points at the full cutoff, on the fine mesh with a search for lower electronic states, and on the coarse mesh, in our DFT code, 3 runs (129 atoms): 30 to 44 s each on one H100.", "single points in PBEsol, RPBE, optB86b-vdW, in our DFT code (129 atoms): 23 s on one H100."]}